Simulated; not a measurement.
{"material": "F-43m GaAs(100) on P4mm PbTiO₃(100)", "family": "junctions of semiconductors and insulators", "design": {"substrate": "PbTiO3", "film": "GaAs", "fit": 1}, "method": "One abrupt interface between two stoichiometric slabs in vacuum, at 0 K, with the film strained to the substrate. Indices are on the axes of each space group's standard setting. Each crystal was relaxed beforehand in r²SCAN+rVV10 in VASP. The learned potential PET-MAD ranked its faces and endings, and with D3 chose the arrangement, and but for magnetic metals and some other magnets set the film's thinning and inner displacements and each slab's far face, which DFT holds as they are. r²SCAN+rVV10 in our DFT code (PAW, 480 eV, dipole correction) relaxed up to 6 Å on each side of the interface, and the same atoms of each slab alone, for up to three pairs of endings. The values are those of the pair with the highest work of separation less the cost of its two cuts, which is the potential's less what the bare slabs gain in DFT. Band edges are those of the unstrained bulk crystals in HSE06, plus any spin–orbit shift from r²SCAN in VASP, lined up by the atoms' potentials in each slab's middle, and followed to the interface along any field there.", "check_against_measurements": {"summary": "The valence offsets were compared with published measurements on 103 pairs, whatever face was measured, and the conduction offsets on 40, many of them derived from measured gaps. They were 0.91 and 0.93 eV off (root mean square). Half of the valence offsets were within 0.38 eV, but 19 missed by over 1 eV, and the worst by 3.9 eV. Sorted afterwards, those with a face that is said to be made neutral by a partly filled plane, or with a warning of a field, did no better than predicting no change, and those with a gap of over 6 eV were about 1.2 eV off. The work and the dipole are unchecked. About a fifth of the library was added after this comparison: most of its magnets, ordered alloys and semimetals, every crystal of over 24 atoms, and those with Pr, Nd or a noble gas.", "properties": {"valence offset": {"bar": "missed, with a mean error in a change of 0.92 eV, against a bar of 0.35 and 1.76 for predicting no change", "least_change_taken_as_resolved": "0.95 eV"}, "conduction offset": {"bar": "missed, with a mean error in a change of 0.70 eV, against a bar of 0.35 and 1.42 for predicting no change", "least_change_taken_as_resolved": "0.95 eV"}}}, "known_limit": "Our DFT code often warns that a k-mesh, which is shifted off Γ, lacks the crystal's symmetry. For 107 bulk crystals with that warning, the HSE06 gaps were within 0.1 eV of VASP's. Its effect on the slabs is untested.", "warnings": ["Nothing tests how far the two crystals would react in time, or whether this interface could be grown. Other faces, endings or oxygen contents can give very different values."], "caution": "Some of these results are doubtful; see the notes after them.", "substrate": {"formula": "PbTiO3", "space_group": "P4mm", "lattice_lengths_A": [3.895, 3.895, 4.133], "face": "(100)", "cells_in_the_ending": 1, "outer_planes_before_relaxing": "TiO₂, PbO at 1.9 Å", "on_the_relaxed_bare_face": "each element's outermost atom lies at a depth of 0.0 Å for O, 0.2 Å for Ti and 1.8 Å for Pb", "hse06_gap_eV": 2.86, "r2scan_rvv10_gap_without_spin_orbit_coupling_eV": 2.0, "spin_orbit_coupling_included": true, "bare_ionisation_energy_eV": 6.13, "bare_electron_affinity_eV": 3.27}, "film": {"formula": "GaAs", "space_group": "F-43m", "lattice_lengths_A": [5.65, 5.65, 5.65], "face": "(100)", "cells_in_the_ending": 2, "outer_planes_before_relaxing": "Ga, As₂ at 1.4 Å, Ga₂ at 2.8 Å", "on_the_relaxed_bare_face": "each element's outermost atom lies at a depth of 0.0 Å for Ga and 0.1 Å for As", "note": "The lattice lengths are the unstrained crystal's, and the bare levels the strained film's.", "hse06_gap_eV": 1.31, "r2scan_rvv10_gap_without_spin_orbit_coupling_eV": 1.02, "spin_orbit_coupling_included": true, "bare_ionisation_energy_eV": 4.89, "bare_electron_affinity_eV": 3.58}, "fit": "2 cells of GaAs(100) on 2 of PbTiO₃(100), with [001] along [011], in 32.2 Å² and 82 atoms; the film is strained by +3.5% and −2.5% in the plane and −0.4% along its normal", "values": {"valence_offset_eV": 1.82, "conduction_offset_eV": 0.27, "work_of_separation_J_per_m2": 1.21, "shortest_distance_across_A": 1.88, "interface_dipole_eV": 0.58, "alignment": "staggered (type II), with the lower conduction edge in PbTiO₃ and the higher valence edge in GaAs"}, "standard_errors": {}, "definitions": {"valence_offset_eV": "The film's valence edge less the substrate's.", "conduction_offset_eV": "The film's conduction edge less the substrate's.", "work_of_separation_J_per_m2": "The energy to part the interface into two relaxed slabs, with the film still strained.", "shortest_distance_across_A": "The shortest distance between an atom of the substrate and one of the film.", "interface_dipole_eV": "How far joining raises the film's levels against the substrate's, from where a common vacuum level puts them."}, "search": ["the learned potential PET-MAD, with D3's dispersion, relaxed 32 placings of 4 pairs of endings, and has a work of separation of 1.18 J/m² for this one", "PbTiO₃ ends, before relaxing and in one cell of its face, in TiO₂, PbO at 1.9 Å", "GaAs(100) is made neutral by a partly filled outer plane, and ends, before relaxing and in 2 cells of its face, in Ga, As₂ at 1.4 Å, Ga₂ at 2.8 Å"], "other_endings": ["in the same DFT with PbTiO₃ ending in PbO, TiO₂ at 1.9 Å, which ranks 0.40 J/m² behind: valence offset +2.04 eV, conduction offset +0.48 eV, dipole +1.75 eV and work of separation 0.81 J/m², with a bare ionisation energy of 5.17 eV for PbTiO₃ and Ga–O nearest across (its joined cell's furthest atom, of Ga, moved 0.59 Å; less sure, for a field in a slab)", "in the same DFT with GaAs ending in As, Ga₂ at 1.4 Å, As₂ at 2.8 Å, which ranks 0.89 J/m² behind: valence offset +2.21 eV, conduction offset +0.66 eV, dipole +2.07 eV and work of separation 0.69 J/m², with a bare ionisation energy of 5.99 eV for GaAs and As–O nearest across (its joined cell's furthest atom, of Ga, moved 0.48 Å; less sure, for a field in a slab, next to no gap in the joined cell and states deep in a bare slab's gap)"], "bonding": "shortest distance across 1.88 Å (Ga–O, the film's atom first); contacts within 1.17 times their covalent radii and 0.7 Å of both atoms' shortest: Ga–O 3.1 per nm² at 1.88 Å, As–Ti 6.2 per nm² at 2.75–2.79 Å", "structure": {"cell_A": [[3.895, 4.133, 0.0], [-3.895, 4.133, 0.0], [0.0, 0.0, 53.76]], "symbols": "Pb O Ti O O Pb O Ti O O Pb O Ti O O Pb O Ti O O Pb O Ti O O Pb O Ti O O Pb O Ti O O Pb O Ti O O Pb O Ti O O Pb O Ti O O Ga As As Ga Ga As As Ga Ga As As Ga Ga As As Ga Ga As As Ga Ga As As Ga Ga As As Ga Ga As As Ga", "substrate_atoms": 50, "positions_from_the_learned_potential_A": [[0.01, 8.09, 6.84], [1.95, 2.58, 6.83], [1.95, 2.21, 8.68], [-1.95, 4.57, 8.69], [-0.0, 2.58, 8.71], [0.01, 8.25, 10.71], [1.94, 2.56, 10.68], [1.95, 2.23, 12.62], [-1.95, 4.58, 12.62], [0.0, 2.54, 12.62], [-0.0, 0.02, 14.56], [1.95, 2.54, 14.56], [1.95, 2.23, 16.51], [-1.95, 4.58, 16.51], [0.0, 2.54, 16.51], [-0.0, 0.02, 18.46], [1.95, 2.54, 18.46], [1.94, 2.22, 20.39], [-1.95, 4.58, 20.43], [0.01, 2.55, 20.41], [3.75, 4.22, 22.39], [1.97, 2.58, 22.35], [1.86, 2.12, 24.23], [-1.95, 4.48, 24.15], [0.07, 2.48, 24.25], [0.01, 3.96, 6.84], [-1.95, 2.58, 6.83], [-1.94, 2.21, 8.68], [1.94, 4.57, 8.69], [-0.0, 6.71, 8.71], [0.01, 4.12, 10.71], [-1.95, 2.56, 10.68], [-1.95, 2.23, 12.62], [1.95, 4.58, 12.62], [-0.0, 6.68, 12.62], [-0.0, 4.15, 14.56], [-1.95, 2.54, 14.56], [-1.95, 2.23, 16.51], [1.95, 4.58, 16.51], [-0.0, 6.68, 16.51], [-0.0, 4.15, 18.46], [-1.95, 2.54, 18.46], [-1.96, 2.24, 20.38], [1.95, 4.6, 20.39], [0.0, 6.69, 20.4], [0.02, 4.16, 22.42], [-1.93, 2.46, 22.35], [-2.08, 2.43, 24.21], [1.96, 4.65, 24.45], [-0.01, 6.64, 24.26], [-1.89, 4.52, 46.93], [-0.26, 0.39, 46.79], [0.39, 4.52, 46.8], [0.06, 2.45, 45.34], [0.06, 6.59, 45.34], [-1.89, 2.46, 43.86], [2.01, 2.45, 43.86], [-1.89, 4.52, 42.51], [2.01, 4.52, 42.51], [0.06, 0.39, 41.06], [0.06, 4.52, 41.06], [0.06, 2.45, 39.69], [0.06, 6.59, 39.69], [-1.89, 2.45, 38.24], [2.01, 2.45, 38.24], [-1.89, 4.52, 36.88], [2.01, 4.52, 36.88], [0.06, 0.39, 35.43], [0.06, 4.52, 35.43], [0.06, 2.45, 34.07], [0.06, 6.59, 34.07], [-1.89, 2.45, 32.62], [2.01, 2.45, 32.62], [-1.89, 4.52, 31.24], [2.01, 4.52, 31.26], [0.05, 0.38, 29.8], [0.07, 4.51, 29.81], [0.07, 2.45, 28.43], [0.08, 6.57, 28.44], [-1.88, 2.67, 26.97], [2.02, 2.25, 26.96], [2.03, 4.53, 26.31]], "relaxed_positions_A": [[0.01, 8.09, 6.84], [1.95, 2.58, 6.83], [1.95, 2.21, 8.68], [-1.95, 4.57, 8.69], [-0.0, 2.58, 8.71], [0.01, 8.25, 10.71], [1.94, 2.56, 10.68], [1.95, 2.23, 12.62], [-1.95, 4.58, 12.62], [0.0, 2.54, 12.62], [0.0, 0.02, 14.56], [1.95, 2.54, 14.56], [1.95, 2.23, 16.51], [-1.95, 4.58, 16.51], [0.0, 2.54, 16.51], [0.0, 0.02, 18.46], [1.95, 2.54, 18.46], [1.94, 2.22, 20.39], [-1.95, 4.58, 20.43], [0.0, 2.54, 20.4], [3.76, 4.22, 22.4], [1.97, 2.57, 22.35], [1.85, 2.12, 24.23], [-1.95, 4.48, 24.15], [0.06, 2.46, 24.25], [0.01, 3.96, 6.84], [-1.95, 2.58, 6.83], [-1.94, 2.21, 8.68], [1.94, 4.57, 8.69], [-0.0, 6.71, 8.71], [0.01, 4.12, 10.71], [-1.95, 2.56, 10.68], [-1.95, 2.23, 12.62], [1.95, 4.58, 12.62], [0.0, 6.68, 12.62], [0.0, 4.15, 14.56], [-1.95, 2.54, 14.56], [-1.95, 2.23, 16.51], [1.95, 4.58, 16.51], [0.0, 6.68, 16.51], [0.0, 4.15, 18.46], [-1.95, 2.54, 18.46], [-1.97, 2.24, 20.38], [1.95, 4.59, 20.39], [0.0, 6.69, 20.4], [0.0, 4.16, 22.42], [-1.92, 2.47, 22.35], [-2.08, 2.42, 24.22], [1.95, 4.64, 24.42], [-0.01, 6.63, 24.26], [-1.88, 4.52, 46.93], [-0.26, 0.39, 46.8], [0.39, 4.52, 46.8], [0.07, 2.45, 45.34], [0.07, 6.59, 45.34], [-1.88, 2.46, 43.86], [2.02, 2.45, 43.86], [-1.88, 4.52, 42.51], [2.02, 4.52, 42.51], [0.07, 0.38, 41.06], [0.07, 4.52, 41.06], [0.07, 2.45, 39.7], [0.07, 6.58, 39.7], [-1.88, 2.45, 38.25], [2.02, 2.45, 38.25], [-1.88, 4.52, 36.89], [2.02, 4.52, 36.89], [0.07, 0.38, 35.44], [0.07, 4.52, 35.44], [0.07, 2.45, 34.07], [0.07, 6.58, 34.07], [-1.88, 2.45, 32.62], [2.02, 2.45, 32.62], [-1.88, 4.52, 31.26], [2.02, 4.52, 31.27], [0.06, 0.38, 29.81], [0.08, 4.51, 29.82], [0.08, 2.45, 28.44], [0.09, 6.58, 28.45], [-1.87, 2.67, 26.98], [2.03, 2.26, 26.97], [2.03, 4.53, 26.29]], "largest_force_eV_per_A": 0.056}, "notes_on_the_results": {"warnings": ["The slab of GaAs carries a field, by which its levels are put 0.16 eV lower at the interface than in its middle. The values are less sure for that.", "GaAs's bare levels, and so the dipole, are those of its partly filled plane, and may be far from a real surface's. So may the line-up, where the crystals hardly bond."]}, "run_times": ["structure search with the learned potential PET-MAD and D3 (82 atoms): 326 s on 16 vCPUs (AMD EPYC).", "r²SCAN+rVV10 potentials and edges of a bulk crystal in our DFT code, 2 runs (2 to 5 atoms): 4 to 9 s each on 16 vCPUs (AMD EPYC, Intel Xeon).", "HSE06 band edges of a bulk crystal in our DFT code, 2 runs (2 to 5 atoms): 10 to 11 s each on 16 vCPUs (AMD EPYC, Intel Xeon).", "r²SCAN+rVV10 relaxation of a slab in our DFT code, 7 runs (32 to 82 atoms): 35 to 196 s each on 16 vCPUs (AMD EPYC, Intel Xeon).", "r²SCAN+rVV10 single point of a slab in our DFT code, 7 runs (32 to 82 atoms): 18 to 80 s each on 16 vCPUs (AMD EPYC, Intel Xeon)."]}